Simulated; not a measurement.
{"material": "amorphous Al₅₆Y₂₅Sc₁₀Si₉ oxide", "family": "silicate, aluminate and oxynitride glasses", "design": {"Al": 56, "Mg": 0, "Sr": 0, "La": 0, "Y": 25, "Sc": 10, "Ta": 0, "Ti": 0, "nitrogen": 0}, "nominal_atomic_percent": {"Al": 22.0, "Y": 9.82, "Sc": 3.93, "Si": 3.54, "O": 60.71}, "method": "One small cell of this glass, which a learned potential quenched from the melt. r²SCAN in the DFT code relaxed the atoms without spin, in a cell whose volume the potential had set, and HSE06 was run on the result. A gap lies between a cell's highest filled and lowest empty levels at Γ, so tail and defect states count. The formation energy is from the elements' crystals and O₂ and N₂ molecules, with no correction. The quench is many orders of magnitude faster than any real melt's, and the glass has no hydrogen or pores, so a deposited film may be denser or lighter. This composition may crystallise or unmix when it is really melted.", "check_against_measurements": "None of these values has been checked against measurements.", "atoms_in_the_cell": {"Al": 17, "O": 48, "Sc": 3, "Si": 3, "Y": 8}, "shows_crystalline_order": false, "formation_energy_ev_per_atom": -3.331, "r2scan_gap_ev": 4.014, "hse06_gap_ev": 5.096, "relaxation": {"converged": true, "steps": 7, "energy_change_ev": -0.078, "largest_force_left_ev_per_angstrom": 0.069}, "structure_from_the_learned_potential": {"cubic_cell_side_angstrom": 9.967, "positions_angstrom": {"Al": [[6.223, 7.213, 0.763], [8.275, 6.01, 4.167], [5.873, 4.382, 5.781], [8.948, 2.914, 3.687], [9.013, 8.835, 9.168], [9.845, 9.606, 6.875], [1.767, 8.152, 1.92], [0.672, 2.466, 6.333], [8.263, 4.02, 7.638], [0.596, 7.986, 4.378], [8.526, 6.164, 9.694], [5.314, 5.686, 3.221], [0.259, 5.428, 2.115], [3.719, 6.339, 6.248], [1.54, 0.555, 9.806], [3.512, 6.522, 9.489], [3.998, 1.755, 5.97]], "O": [[9.577, 4.922, 0.561], [3.248, 0.087, 9.43], [7.63, 7.881, 9.85], [9.893, 7.252, 9.127], [4.968, 4.176, 2.389], [2.786, 2.288, 2.815], [7.011, 5.626, 0.652], [5.04, 0.934, 7.106], [8.059, 5.77, 7.937], [5.41, 7.186, 2.311], [4.389, 2.165, 0.537], [7.082, 3.402, 6.534], [2.168, 8.737, 3.615], [2.797, 6.975, 7.883], [6.838, 9.225, 4.747], [9.659, 2.1, 2.291], [9.539, 6.661, 5.22], [5.136, 7.281, 9.324], [6.635, 5.345, 4.463], [2.723, 7.318, 0.817], [0.005, 3.885, 7.196], [1.801, 4.68, 2.252], [7.337, 9.677, 2.213], [8.286, 8.954, 7.452], [4.331, 0.738, 4.582], [4.024, 6.1, 4.357], [7.818, 3.225, 9.104], [9.45, 9.384, 3.964], [5.24, 5.59, 6.88], [1.23, 9.769, 1.382], [7.402, 2.206, 4.173], [4.455, 8.038, 6.175], [0.55, 7.079, 2.679], [2.235, 5.337, 5.988], [0.583, 2.767, 4.59], [4.56, 3.295, 5.218], [3.784, 4.777, 9.762], [0.703, 9.732, 8.472], [4.442, 0.044, 1.986], [1.073, 8.563, 6.104], [5.995, 0.122, 9.89], [9.364, 1.245, 6.459], [7.902, 7.379, 3.192], [8.645, 0.482, 0.021], [9.042, 4.677, 3.285], [1.311, 2.292, 0.006], [6.969, 2.14, 1.341], [2.293, 1.682, 6.498]], "Sc": [[9.294, 2.767, 0.431], [2.767, 3.447, 0.976], [1.256, 1.034, 3.086]], "Si": [[4.486, 0.527, 0.449], [7.266, 0.61, 0.871], [7.909, 8.94, 3.55]], "Y": [[5.256, 2.042, 3.043], [3.033, 9.253, 7.309], [4.48, 8.64, 3.87], [5.886, 3.855, 0.181], [6.421, 7.457, 7.554], [7.074, 1.106, 6.097], [0.625, 6.226, 7.184], [2.615, 4.184, 4.177]]}}, "structure_relaxed_by_dft": {"cubic_cell_side_angstrom": 9.967, "positions_angstrom": {"Al": [[6.219, 7.204, 0.769], [8.284, 6.026, 4.129], [5.87, 4.4, 5.774], [8.941, 2.919, 3.665], [9.019, 8.807, 9.181], [9.836, 9.613, 6.886], [1.769, 8.148, 1.934], [0.654, 2.463, 6.315], [8.265, 4.015, 7.622], [0.6, 7.998, 4.387], [8.526, 6.15, 9.712], [5.32, 5.694, 3.213], [0.293, 5.416, 2.108], [3.704, 6.358, 6.246], [1.534, 0.537, 9.828], [3.5, 6.52, 9.493], [4.003, 1.764, 5.975]], "O": [[9.583, 4.9, 0.565], [3.248, 0.076, 9.466], [7.617, 7.854, 9.839], [9.9, 7.235, 9.178], [4.951, 4.187, 2.39], [2.772, 2.27, 2.834], [6.998, 5.608, 0.649], [4.997, 0.946, 7.144], [8.078, 5.765, 7.944], [5.395, 7.195, 2.309], [4.38, 2.163, 0.563], [7.064, 3.406, 6.538], [2.173, 8.745, 3.628], [2.793, 6.966, 7.888], [6.86, 9.184, 4.748], [9.652, 2.109, 2.272], [9.5, 6.692, 5.229], [5.125, 7.284, 9.322], [6.647, 5.363, 4.455], [2.708, 7.316, 0.818], [0.006, 3.896, 7.171], [1.834, 4.672, 2.232], [7.342, 9.701, 2.221], [8.307, 8.916, 7.465], [4.471, 0.753, 4.613], [4.04, 6.098, 4.363], [7.842, 3.234, 9.1], [9.452, 9.383, 3.962], [5.239, 5.617, 6.869], [1.212, 9.757, 1.401], [7.397, 2.215, 4.165], [4.41, 8.064, 6.158], [0.572, 7.059, 2.706], [2.208, 5.386, 5.955], [0.561, 2.752, 4.575], [4.554, 3.311, 5.231], [3.779, 4.777, 9.759], [0.72, 9.711, 8.479], [4.444, 0.033, 2.006], [1.075, 8.572, 6.116], [5.986, 0.141, 9.91], [9.337, 1.251, 6.485], [7.922, 7.376, 3.113], [8.644, 0.463, 0.014], [9.065, 4.688, 3.281], [1.306, 2.276, 9.958], [6.991, 2.152, 1.326], [2.286, 1.692, 6.442]], "Sc": [[9.305, 2.774, 0.412], [2.764, 3.443, 0.962], [1.233, 1.049, 3.084]], "Si": [[4.481, 0.533, 0.477], [7.273, 0.617, 0.87], [7.921, 8.931, 3.537]], "Y": [[5.252, 2.054, 3.029], [3.032, 9.243, 7.353], [4.489, 8.65, 3.879], [5.885, 3.829, 0.155], [6.445, 7.422, 7.572], [7.027, 1.099, 6.056], [0.609, 6.229, 7.182], [2.628, 4.199, 4.168]]}}, "run_times": ["a learned potential's quench at 7 K/ps in LAMMPS, 4 melts to a run, 4 runs (397 to 402 atoms): 3,207 to 5,267 s each on 4 vCPUs (AMD EPYC, Intel Xeon).", "a learned potential's quench of 6 small cells in LAMMPS (79 atoms): 273 s on 4 vCPUs (AMD EPYC).", "r²SCAN relaxation, 6 runs (79 to 81 atoms): 21 to 65 s each on 16 vCPUs (AMD EPYC, Intel Xeon).", "r²SCAN single point, 6 runs (79 to 81 atoms): 6 to 13 s each on 16 vCPUs (AMD EPYC).", "HSE06 single point, 6 runs (79 to 81 atoms): 13 to 37 s each on 16 vCPUs (AMD EPYC, Intel Xeon)."]}